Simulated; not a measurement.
{"series": "The 180° wall on (110), with the tetragonal pattern reversed and the polar layers in register, moving so that the threefold oxygens pass through the cations' plane, into the next tetrahedron along c, with Al in place of a cation paired with a vacancy of O, with a charge of +1, at (0, 0, 0) and (0.25, −0.25, 0.25) of the non-polar parent's cell, in a supercell of 216 sites", "what_changes": "the crystal", "about": "These values are gathered from the members' own records, and the series may have further members that aren't given here. A pair of members is compared in the methods that have both. The methods disagree on it if two put it in opposite orders, each by more than any stated margin, and it's otherwise too close to tell if one is within that margin. Signs are counted likewise. A percentage is null where the mean size is within the margin. Agreement between methods doesn't show that they're right.", "quantities": [{"quantity": "the defect's binding energy to the wall, in eV", "methods_and_checks": ["Plane-wave PAW DFT at 0 K in the DFT code. The structures are r²SCAN+rVV10's, and the other methods are single points on those, scaled to their own lattices. No measured binding energy was found. In cells of 1.5 to 2.25 times the area, those of 54 cases in wurtzites changed on average by 7% of their mean size (one more took another form), three in PbTiO₃ by 27% and nine in HfO₂ by 23%."], "members": [{"member": "HfO₂", "note": "The clean barrier in this cell is 20% above that of the same wall in its narrowest cell, for equal areas.", "r²SCAN+rVV10": 0.782, "r²SCAN": 0.817, "PBEsol": 0.736, "LDA": 0.711, "HSE06": 0.848}, {"member": "Hf₀.₅Zr₀.₅O₂ (ordered, in planes that alternate along c)", "note": "The clean barrier in this cell is 20% above that of the same wall in its narrowest cell, for equal areas.", "r²SCAN+rVV10": 0.626, "r²SCAN": 0.667, "PBEsol": 0.607, "LDA": 0.564, "HSE06": 0.736}], "agreement": {"margin": 0.02, "all methods": {"on_each_member's_sign": {"agree": 2, "disagree": 0}, "on_each_pair's_order": {"agree": 1, "disagree": 0}}, "r²SCAN against r²SCAN+rVV10": {"on_each_member's_sign": {"agree": 2, "disagree": 0}, "on_each_pair's_order": {"agree": 1, "disagree": 0}, "mean_difference": 0.038, "mean_absolute_difference_as_percent_of_the_mean_size": 5.4, "mean_absolute_difference_in_changes_between_members_as_percent_of_their_mean_size": 3.8}, "PBEsol against r²SCAN+rVV10": {"on_each_member's_sign": {"agree": 2, "disagree": 0}, "on_each_pair's_order": {"agree": 1, "disagree": 0}, "mean_difference": -0.0325, "mean_absolute_difference_as_percent_of_the_mean_size": 4.6, "mean_absolute_difference_in_changes_between_members_as_percent_of_their_mean_size": 17.3}, "LDA against r²SCAN+rVV10": {"on_each_member's_sign": {"agree": 2, "disagree": 0}, "on_each_pair's_order": {"agree": 1, "disagree": 0}, "mean_difference": -0.0665, "mean_absolute_difference_as_percent_of_the_mean_size": 9.4, "mean_absolute_difference_in_changes_between_members_as_percent_of_their_mean_size": 5.8}, "HSE06 against r²SCAN+rVV10": {"on_each_member's_sign": {"agree": 2, "disagree": 0}, "on_each_pair's_order": {"agree": 1, "disagree": 0}, "mean_difference": 0.088, "mean_absolute_difference_as_percent_of_the_mean_size": 12.5, "mean_absolute_difference_in_changes_between_members_as_percent_of_their_mean_size": 28.2}}}, {"quantity": "the barrier of the step through the defect, as the mean of its two directions, less the clean wall's, in eV", "methods_and_checks": ["Plane-wave PAW DFT at 0 K in the DFT code. The structures are r²SCAN+rVV10's, and the other methods are single points on those, scaled to their own lattices. These barriers are for a periodic cell, and none has been checked against a measurement. In AlN eight defects' effects on one changed by 100% of their mean size, on average, in a cell of twice the area."], "members": [{"member": "HfO₂", "note": "The clean barrier in this cell is 20% above that of the same wall in its narrowest cell, for equal areas. Switching carries one part of the defect along, and a wall that leaves it behind wasn't calculated.", "r²SCAN": 0.264, "PBEsol": 0.259, "LDA": 0.301, "HSE06": 0.25}, {"member": "Hf₀.₅Zr₀.₅O₂ (ordered, in planes that alternate along c)", "note": "The clean barrier in this cell is 20% above that of the same wall in its narrowest cell, for equal areas. Switching carries one part of the defect along, and a wall that leaves it behind wasn't calculated.", "r²SCAN": 0.245, "PBEsol": 0.258, "LDA": 0.309, "HSE06": 0.229}]}, {"quantity": "the highest climb to pass the defect, in the harder direction, less the clean wall's barrier, in eV", "methods_and_checks": ["Plane-wave PAW DFT at 0 K in the DFT code. The structures are r²SCAN+rVV10's, and the other methods are single points on those, scaled to their own lattices. These barriers are for a periodic cell, and none has been checked against a measurement. In AlN eight defects' effects on one changed by 100% of their mean size, on average, in a cell of twice the area."], "members": [{"member": "HfO₂", "note": "The clean barrier in this cell is 20% above that of the same wall in its narrowest cell, for equal areas. Switching carries one part of the defect along, and a wall that leaves it behind wasn't calculated.", "r²SCAN+rVV10": 0.783, "r²SCAN": 0.819, "PBEsol": 0.736, "LDA": 0.712, "HSE06": 0.85}, {"member": "Hf₀.₅Zr₀.₅O₂ (ordered, in planes that alternate along c)", "note": "The clean barrier in this cell is 20% above that of the same wall in its narrowest cell, for equal areas. Switching carries one part of the defect along, and a wall that leaves it behind wasn't calculated.", "r²SCAN+rVV10": 0.626, "r²SCAN": 0.667, "PBEsol": 0.608, "LDA": 0.564, "HSE06": 0.737}], "agreement": {"margin": 0.02, "all methods": {"on_each_member's_sign": {"agree": 2, "disagree": 0}, "on_each_pair's_order": {"agree": 1, "disagree": 0}}, "r²SCAN against r²SCAN+rVV10": {"on_each_member's_sign": {"agree": 2, "disagree": 0}, "on_each_pair's_order": {"agree": 1, "disagree": 0}, "mean_difference": 0.0385, "mean_absolute_difference_as_percent_of_the_mean_size": 5.5, "mean_absolute_difference_in_changes_between_members_as_percent_of_their_mean_size": 3.2}, "PBEsol against r²SCAN+rVV10": {"on_each_member's_sign": {"agree": 2, "disagree": 0}, "on_each_pair's_order": {"agree": 1, "disagree": 0}, "mean_difference": -0.0325, "mean_absolute_difference_as_percent_of_the_mean_size": 4.6, "mean_absolute_difference_in_changes_between_members_as_percent_of_their_mean_size": 18.5}, "LDA against r²SCAN+rVV10": {"on_each_member's_sign": {"agree": 2, "disagree": 0}, "on_each_pair's_order": {"agree": 1, "disagree": 0}, "mean_difference": -0.0665, "mean_absolute_difference_as_percent_of_the_mean_size": 9.4, "mean_absolute_difference_in_changes_between_members_as_percent_of_their_mean_size": 5.7}, "HSE06 against r²SCAN+rVV10": {"on_each_member's_sign": {"agree": 2, "disagree": 0}, "on_each_pair's_order": {"agree": 1, "disagree": 0}, "mean_difference": 0.089, "mean_absolute_difference_as_percent_of_the_mean_size": 12.6, "mean_absolute_difference_in_changes_between_members_as_percent_of_their_mean_size": 28.0}}}]}